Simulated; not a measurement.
{"formula": "PtIn8O8", "space_group": "Fm-3m", "property": "lattice thermal conductivity", "of": {"temperature_K": 300}, "method": {"name": "the phonons' Boltzmann equation with three-phonon, four-phonon and isotope scattering, and wave-like tunnelling between branches, on forces from r²SCAN", "program": "The DFT code, phono3py 4.13 and FourPhonon 1.3, with our own scripts for the force constants", "known_error": "In our test of r²SCAN near 300 K on 44 crystals that are bonded in three dimensions, it lay typically 13% above single crystals' measured values and 50% above polycrystals', and one in ten was off by a factor of 2."}, "notes": ["The conductivity is a mean over directions, for the perfect lattice as it is at 0 K, whether or not that survives to this temperature.", "The force constants were fitted to the forces in 38 randomly displaced supercells, with Born charges found by perturbation theory with r²SCAN.", "The strongest bonds set the cubic forces' share, which says little of a loosely held atom.", "The carriers' medians are weighted by the heat that each mode carries, and that of the free path needn't be the product of the other two. These medians follow whichever modes still carry the heat, so more scattering can raise them.", "Branches are counted from the lowest at each wavevector.", "The phonons' mesh has 343 wavevectors, and a listed mode's share of the heat is that of all its equivalent wavevectors together. The modes nearest Γ also stand for the longer waves that the mesh misses, so their shares, and those of the lowest frequencies, depend on the mesh.", "Tunnelling between branches is in the conductivity, and is left out of the shares of the heat and of the medians.", "The crystal is taken as perfectly ordered, and any mixing of its elements on one kind of site, as in a solid solution, would usually lower the conductivity, and greatly if their masses differ widely.", "An element's sites are numbered in the order in which the structure lists them.", "Wavevectors q are in the reciprocal axes of the conventional cell.", "The values leave out spin–orbit coupling.", "The remaining notes are on the crystal's structure and ground state.", "The gap of an oxide of Zn, Cd, In or tetravalent Sn in r²SCAN is often half the real one."], "values": {"conductivity_W_per_m_K": 12, "isotopically_pure_conductivity_W_per_m_K": 12, "conductivity_in_100_nm_grains_W_per_m_K": 5.3, "frequency_below_which_heat_is_carried_in_100_nm_grains_cm-1": {"50%": 62, "90%": 140}, "percent_of_heat_by_the_lowest_three_branches_in_100_nm_grains": 65, "lattice_thermal_diffusivity_mm2_per_s": 5.4, "isochoric_heat_capacity_MJ_per_m3_K": 2.2, "heat_carriers": {"median_free_path_nm": 130, "median_speed_km_per_s": 2.8, "median_lifetime_ps": 44, "percent_of_heat_capacity_that_carries_half_the_heat": 0.61}, "frequency_below_which_heat_is_carried_cm-1": {"50%": 44, "90%": 107}, "percent_of_heat_by_frequency_cm-1": {"0 to 40": 45, "40 to 60": 24, "60 to 80": 15, "80 to 100": 5, "100 to 120": 4, "120 to 140": 3, "over 140": 5}, "percent_of_heat_by_branch": {"1": 30, "2": 28, "3": 25, "4": 1, "5": 0, "6": 2, "7 to 51": 14}, "modes_that_carry_the_most_heat": [{"branch": 3, "at": "q = (1/7, 1/7, 1/7)", "equivalent_wavevectors": 8, "frequency_cm-1": 39, "speed_km_per_s": 4.7, "lifetime_ps": 89, "percent_of_heat": 11.3}, {"branch": 1, "at": "q = (1/7, 1/7, 1/7)", "equivalent_wavevectors": 8, "frequency_cm-1": 23, "speed_km_per_s": 2.8, "lifetime_ps": 180, "percent_of_heat": 8.2}, {"branch": 2, "at": "q = (1/7, 1/7, 1/7)", "equivalent_wavevectors": 8, "frequency_cm-1": 23, "speed_km_per_s": 2.8, "lifetime_ps": 180, "percent_of_heat": 8.2}, {"branch": 3, "at": "q = (2/7, 0, 0)", "equivalent_wavevectors": 6, "frequency_cm-1": 51, "speed_km_per_s": 5.3, "lifetime_ps": 42, "percent_of_heat": 4.7}, {"branch": 2, "at": "q = (3/7, 1/7, 1/7)", "equivalent_wavevectors": 24, "frequency_cm-1": 39, "speed_km_per_s": 2.8, "lifetime_ps": 47, "percent_of_heat": 4.7}, {"branch": 3, "at": "q = (2/7, 2/7, 0)", "equivalent_wavevectors": 12, "frequency_cm-1": 64, "speed_km_per_s": 4.3, "lifetime_ps": 34, "percent_of_heat": 4.2}, {"branch": 1, "at": "q = (3/7, 1/7, 1/7)", "equivalent_wavevectors": 24, "frequency_cm-1": 35, "speed_km_per_s": 2.3, "lifetime_ps": 54, "percent_of_heat": 3.4}, {"branch": 1, "at": "q = (2/7, 2/7, 0)", "equivalent_wavevectors": 12, "frequency_cm-1": 29, "speed_km_per_s": 2.2, "lifetime_ps": 92, "percent_of_heat": 3.0}], "heat_capacity_weighted_anharmonic_linewidth_percent_of_frequency": 1.8, "cubic_forces_at_classical_thermal_displacements_percent_of_harmonic": 18, "four_phonon_percent_of_heat_carrying_phonons_scattering": 5, "tunnelling_percent_of_conductivity": 4}, "structure": {"cell": {"a": 10.257}, "sites": [["Pt", "4a", 0, 0, 0], ["In", "8c", 0.25, 0.25, 0.25], ["In", "24e", 0.2559, 0, 0], ["O", "32f", 0.3662, 0.3662, 0.3662]], "relaxed_in": "r²SCAN", "starting_structure": "a guess, made by putting other elements into another crystal's structure, and relaxing or resizing it with learned potentials"}, "ground_state": {"method": "r²SCAN", "program": "dft", "energy_above_hull_meV_per_atom": 0, "magnetic_order": "none"}, "notes_on_the_results": {"notes": ["The conductivity would be 5% higher without four-phonon scattering, and 1% lower in the relaxation-time approximation.", "Our own correction for the longest sound waves, which phono3py's mesh samples poorly, gives 18% of the conductivity.", "The grains' walls are taken to scatter every phonon. The conductivity in grains includes 0.35 W/(m K) of tunnelling, which was calculated again with the walls' scattering added to the modes' widths.", "Tunnelling isn't calculated again for the mean values without four-phonon scattering and with one isotope of each element, but is held at 0.47 W/(m K).", "By the fitted force constants, the lowest optical mode at Γ is 75 cm⁻¹, with 91% of its kinetic energy on In (91% on In2); and the lowest mode of the waves that double the cell, at X, is 54 cm⁻¹, moving the atoms mostly across the wavevector, with 73% of its kinetic energy on In (58% on In2 and 14% on In1) and 20% on Pt. A mode can be low because its atoms are heavy, so these shares needn't show which atom is held most loosely.", "A separate calculation of its harmonic spectrum, by frozen waves, found no imaginary mode at its own wavevectors."]}, "run_times": {"this_property": ["Drawing of randomly displaced supercells: 1 s on 4 vCPUs (Intel Xeon).", "r²SCAN single point, 42 runs: from 12 s (51 atoms, 9 k-points) to 37 s (85 atoms, 12 k-points) on 16 vCPUs (AMD EPYC), summing to 16 min.", "r²SCAN DFPT permittivity and Born charges with their ground state (17 atoms, 5×5×5 k-mesh, further k-points of its own for the field's response): 79 s on 16 vCPUs (AMD EPYC).", "phono3py and FourPhonon, phonon Boltzmann transport with three-phonon scattering and randomly sampled four-phonon processes, after a fit of force constants to given forces (17 atoms, 343 three-phonon q-points): 46 s on 16 vCPUs (Intel Xeon).", "Together these used 4.8 vCPU-hours."]}}